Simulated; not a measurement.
{"formula": "La5AuAl19", "space_group": "I4mm", "property": "orbital make-up of the electronic states", "method": {"name": "r²SCAN, with Löwdin's projections of the states", "program": "our DFT code", "known_error": "In our tests on 61 crystals, our DFT code and VASP agreed within 0.05 eV on a centre and 1 point on a share nine times in ten, but another choice of orbitals often changes a share by 10 to 60% of itself, and typically moves a centre by 0.1 eV, or by 0.3 for an early metal's d and 0.7 for a metal's p."}, "notes": ["Our DFT code projects the states on free atoms' orbitals, made orthogonal by Löwdin's method, and our own script averages over energy, so counts and shares are approximate.", "A shell's centre is the mean energy of the middle 80% of its filled states, over all its element's atoms, and its marks are the means around their 10% and 90% points. Its count includes its share of the bonds, so a formally empty shell has one too.", "Energies are from the Fermi level, and states are counted down to −12 eV, or −17 for La 5d and Al 3p. A shell may have gaps between its marks, so its centre is a mean and needn't be a level. Weight in a distant band can pull a mark far out, and the centre too.", "Densities of states are of both spins, and are converged to about 5%, except beside narrow peaks and in dips. Those at the Fermi level are averaged over about 0.1 eV, so beside a steep edge they take in its tail.", "The rest of the states lies in shells that aren't named, such as most elements' outer s, or in no orbital, as between the atoms. Most metals' empty p shells aren't projected on, so their neighbours' counts and shares take in part of that weight.", "The d shell of La is wide enough to take in part of the neighbours' states, so its weight in the filled states and at the Fermi level can be too high.", "The f shell of La is empty in the free atom, so its count is mixed in from other states, and its weight in the filled states and at the Fermi level depends much on the projection.", "These states are calculated without spin–orbit coupling, which would split Au 5d."], "values": {"filled_shells": {"La 5d": {"electrons_per_atom": 2.3, "centre_eV": -2.47, "lower_mark_eV": -6.4, "upper_mark_eV": -0.4}, "La 4f": {"electrons_per_atom": 0.2, "centre_eV": -1.43, "lower_mark_eV": -4.5, "upper_mark_eV": -0.1}, "Au 5d": {"electrons_per_atom": 9.5, "centre_eV": -5.94, "lower_mark_eV": -6.8, "upper_mark_eV": -4.6}, "Al 3p": {"electrons_per_atom": 2.1, "centre_eV": -3.44, "lower_mark_eV": -7.4, "upper_mark_eV": -1.1}}, "states_at_the_fermi_level_per_eV_per_atom": 0.51, "mean_states_per_eV_per_atom_in_ranges_from_the_fermi_level": {"−1.5 to 0 eV": 0.32, "−0.3 to 0 eV": 0.4, "0 to 0.3 eV": 0.43, "0 to 1.5 eV": 0.63}, "shares_at_the_fermi_level_percent": {"La 5d": 35, "Al 3p": 35, "La 4f": 7, "the rest": 23}, "states_at_the_fermi_level_per_eV_per_atom_of_its_element": {"La 5d": 0.88, "La 4f": 0.18, "Au 5d": 0.052, "Al 3p": 0.23}}, "structure": {"cell": {"a": 4.364, "c": 55.507}, "sites": [["La", "2a", 0, 0, 0], ["La", "2a", 0, 0, 0.1982], ["La", "2a", 0, 0, 0.3997], ["La", "2a", 0, 0, 0.5976], ["La", "2a", 0, 0, 0.7989], ["Au", "2a", 0, 0, 0.4743], ["Al", "2a", 0, 0, 0.0745], ["Al", "2a", 0, 0, 0.1207], ["Al", "2a", 0, 0, 0.2757], ["Al", "2a", 0, 0, 0.3219], ["Al", "2a", 0, 0, 0.5194], ["Al", "2a", 0, 0, 0.675], ["Al", "2a", 0, 0, 0.7214], ["Al", "2a", 0, 0, 0.8759], ["Al", "2a", 0, 0, 0.9219], ["Al", "4b", 0, 0.5, 0.0476], ["Al", "4b", 0, 0.5, 0.1479], ["Al", "4b", 0, 0.5, 0.2486], ["Al", "4b", 0, 0.5, 0.3489], ["Al", "4b", 0, 0.5, 0.4499]], "relaxed_in": "r²SCAN", "starting_structure": "a guess, made by putting other elements into another crystal's structure, and relaxing or resizing it with learned potentials"}, "ground_state": {"method": "r²SCAN", "program": "our DFT code", "energy_above_hull_meV_per_atom": 5, "magnetic_order": "none"}, "notes_on_the_results": {"notes": ["Within 1.5 eV of the Fermi level the density of states, per eV and atom and averaged over about 0.1 eV, is highest (0.93) at the upper end of that range. Within 1.5 eV of the Fermi level it is lowest (0.25) at −0.55 eV."]}, "run_times": {"this_property": ["Our DFT code, r²SCAN single point with density of states (25 atoms, 8×8×8 k-mesh, 15×15×15 k-mesh for the density of states): 3.9 min on 16 vCPUs (AMD EPYC)."]}}